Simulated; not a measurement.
{"material": "F-43m BP(100) on Fm-3m PbTe(100)", "family": "junctions of semiconductors and insulators", "design": {"substrate": "PbTe", "film": "BP", "fit": 1}, "method": "One abrupt interface between two stoichiometric slabs in vacuum, at 0 K, with the film strained to the substrate. Indices are on the axes of each space group's standard setting. Each crystal was relaxed beforehand in r²SCAN+rVV10 in VASP. The learned potential PET-MAD ranked its faces and endings, and with D3 chose the arrangement, and but for magnetic metals and some other magnets set the film's thinning and inner displacements and each slab's far face, which DFT holds as they are. r²SCAN+rVV10 in our DFT code (PAW, 480 eV, dipole correction) relaxed up to 6 Å on each side of the interface, and the same atoms of each slab alone, for up to three pairs of endings. The values are those of the pair with the highest work of separation less the cost of its two cuts, which is the potential's less what the bare slabs gain in DFT. Band edges are those of the unstrained bulk crystals in HSE06, plus any spin–orbit shift, lined up by the atoms' potentials in each slab's middle, and followed to the interface along any field there. The spin–orbit shifts of PbTe are HSE06's own, on that build. They're how far the whole zone's edges move, against the mean potential, when the coupling is turned on.", "check_against_measurements": {"summary": "The valence offsets were compared with published measurements on 103 pairs, whatever face was measured, and the conduction offsets on 40, many of them derived from measured gaps. They were 0.91 and 0.93 eV off (root mean square). Half of the valence offsets were within 0.38 eV, but 19 missed by over 1 eV, and the worst by 3.9 eV. Sorted afterwards, those with a face that is said to be made neutral by a partly filled plane, or with a warning of a field, did no better than predicting no change, and those with a gap of over 6 eV were about 1.2 eV off. The work and the dipole are unchecked. About a fifth of the library was added after this comparison: most of its magnets, ordered alloys and semimetals, every crystal of over 24 atoms, and those with Pr, Nd or a noble gas.", "properties": {"valence offset": {"bar": "missed, with a mean error in a change of 0.92 eV, against a bar of 0.35 and 1.76 for predicting no change", "least_change_taken_as_resolved": "0.95 eV"}, "conduction offset": {"bar": "missed, with a mean error in a change of 0.70 eV, against a bar of 0.35 and 1.42 for predicting no change", "least_change_taken_as_resolved": "0.95 eV"}}}, "known_limit": "Our DFT code often warns that a k-mesh, which is shifted off Γ, lacks the crystal's symmetry. For 107 bulk crystals with that warning, the HSE06 gaps were within 0.1 eV of VASP's. Its effect on the slabs is untested.", "warnings": ["Nothing tests how far the two crystals would react in time, or whether this interface could be grown. Other faces, endings or oxygen contents can give very different values."], "caution": "Some of these results are doubtful; see the notes after them.", "substrate": {"formula": "PbTe", "space_group": "Fm-3m", "lattice_lengths_A": [6.508, 6.508, 6.508], "face": "(100)", "cells_in_the_ending": 1, "outer_planes_before_relaxing": "PbTe, PbTe at 3.3 Å", "on_the_relaxed_bare_face": "each element's outermost atom lies at a depth of 0.0 Å for Te and 0.2 Å for Pb", "hse06_gap_eV": 0.2, "r2scan_rvv10_gap_without_spin_orbit_coupling_eV": 1.03, "spin_orbit_coupling_included": true, "bare_ionisation_energy_eV": 4.72, "bare_electron_affinity_eV": 4.52}, "film": {"formula": "BP", "space_group": "F-43m", "lattice_lengths_A": [4.527, 4.527, 4.527], "face": "(100)", "cells_in_the_ending": 2, "outer_planes_before_relaxing": "B, P₂ at 1.1 Å, B₂ at 2.3 Å", "on_the_relaxed_bare_face": "each element's outermost atom lies at a depth of 0.0 Å for B and 0.2 Å for P", "note": "The lattice lengths are the unstrained crystal's, and the bare levels the strained film's.", "hse06_gap_eV": 1.95, "r2scan_rvv10_gap_without_spin_orbit_coupling_eV": 1.38, "spin_orbit_coupling_included": false, "bare_ionisation_energy_eV": 5.58, "bare_electron_affinity_eV": 3.64}, "fit": "2 cells of BP(100) on 1 of PbTe(100), with [001] along [011], in 21.2 Å² and 54 atoms; the film is strained by +1.7% and +1.7% in the plane and −0.8% along its normal", "values": {"valence_offset_eV": -0.33, "conduction_offset_eV": 1.41, "work_of_separation_J_per_m2": null, "shortest_distance_across_A": 2.18, "interface_dipole_eV": 0.53, "alignment": "straddling (type I), with the lower conduction edge in PbTe and the higher valence edge in PbTe"}, "standard_errors": {}, "definitions": {"valence_offset_eV": "The film's valence edge less the substrate's.", "conduction_offset_eV": "The film's conduction edge less the substrate's.", "work_of_separation_J_per_m2": "The energy to part the interface into two relaxed slabs, with the film still strained.", "shortest_distance_across_A": "The shortest distance between an atom of the substrate and one of the film.", "interface_dipole_eV": "How far joining raises the film's levels against the substrate's, from where a common vacuum level puts them."}, "search": ["PbTe ends, before relaxing and in one cell of its face, in PbTe, PbTe at 3.3 Å", "BP(100) is made neutral by a partly filled outer plane, and ends, before relaxing and in 2 cells of its face, in B, P₂ at 1.1 Å, B₂ at 2.3 Å"], "other_endings": null, "bonding": "shortest distance across 2.18 Å (B–Te, the film's atom first); contacts within 1.17 times their covalent radii and 0.7 Å of both atoms' shortest: B–Te 4.7 per nm² at 2.18 Å, P–Pb 9.4 per nm² at 2.86 Å", "structure": {"cell_A": [[4.602, 0.0, 0.0], [0.0, 4.602, 0.0], [0.0, 0.0, 56.0]], "symbols": "Pb Te Pb Te Pb Te Pb Te Pb Te Pb Te Pb Te B P P B B P P B B P P B B P P B B P P B B P P B B P P B B P P B B P P B B P P B", "substrate_atoms": 14, "positions_from_the_learned_potential_A": [[4.6, 0.01, 6.73], [2.3, 2.3, 6.58], [2.3, 2.3, 9.7], [4.6, 4.6, 9.8], [0.0, 0.0, 13.1], [2.3, 2.3, 13.1], [2.3, 2.3, 16.35], [0.0, 0.0, 16.35], [0.0, 0.0, 19.6], [2.3, 2.3, 19.6], [2.25, 2.36, 22.76], [4.6, 4.58, 22.77], [0.44, 4.08, 26.76], [2.94, 1.58, 25.93], [4.52, 4.59, 49.42], [3.28, 1.23, 49.15], [1.16, 3.36, 49.15], [4.52, 2.3, 47.96], [2.22, 4.6, 47.96], [3.37, 3.44, 46.83], [1.07, 1.15, 46.83], [4.52, 4.6, 45.71], [2.22, 2.29, 45.71], [3.37, 1.14, 44.59], [1.07, 3.44, 44.59], [4.52, 2.29, 43.47], [2.22, 4.6, 43.47], [3.37, 3.44, 42.35], [1.07, 1.14, 42.35], [4.52, 4.6, 41.22], [2.22, 2.29, 41.22], [3.37, 1.14, 40.1], [1.07, 3.44, 40.1], [4.52, 2.29, 38.98], [2.22, 4.6, 38.98], [3.37, 3.44, 37.86], [1.07, 1.14, 37.86], [4.52, 4.6, 36.73], [2.22, 2.29, 36.73], [3.37, 1.14, 35.61], [1.07, 3.44, 35.61], [4.52, 2.29, 34.49], [2.22, 4.6, 34.49], [3.37, 3.45, 33.37], [1.07, 1.15, 33.37], [4.52, 4.6, 32.25], [2.22, 2.3, 32.25], [3.38, 1.15, 31.14], [1.07, 3.46, 31.12], [4.51, 2.29, 30.01], [2.23, 0.01, 30.01], [3.35, 3.45, 28.88], [1.08, 1.17, 28.88], [2.28, 2.24, 27.91]], "relaxed_positions_A": [[4.6, 0.01, 6.73], [2.3, 2.3, 6.58], [2.3, 2.3, 9.7], [4.6, 4.6, 9.8], [0.0, 0.0, 13.1], [2.3, 2.3, 13.1], [2.3, 2.3, 16.35], [0.0, 0.0, 16.35], [0.0, 0.0, 19.6], [2.3, 2.3, 19.6], [2.3, 2.31, 22.7], [4.65, 4.55, 22.81], [0.47, 4.05, 26.7], [2.97, 1.56, 25.95], [4.5, 4.62, 49.46], [3.26, 1.26, 49.19], [1.14, 3.39, 49.19], [4.5, 2.33, 48.0], [2.2, 4.63, 48.0], [3.35, 3.47, 46.86], [1.05, 1.18, 46.86], [4.5, 4.63, 45.75], [2.2, 2.33, 45.75], [3.35, 1.17, 44.63], [1.05, 3.48, 44.63], [4.5, 2.33, 43.51], [2.2, 4.63, 43.51], [3.35, 3.48, 42.38], [1.05, 1.17, 42.38], [4.5, 4.63, 41.26], [2.2, 2.33, 41.26], [3.35, 1.17, 40.14], [1.05, 3.48, 40.14], [4.5, 2.33, 39.02], [2.2, 4.63, 39.02], [3.35, 3.48, 37.89], [1.05, 1.17, 37.89], [4.5, 4.63, 36.77], [2.2, 2.33, 36.77], [3.35, 1.17, 35.65], [1.05, 3.48, 35.65], [4.5, 2.33, 34.53], [2.2, 4.63, 34.53], [3.35, 3.48, 33.4], [1.05, 1.18, 33.4], [4.5, 4.62, 32.28], [2.2, 2.33, 32.27], [3.35, 1.17, 31.15], [1.04, 3.48, 31.14], [4.49, 2.32, 30.01], [2.21, 0.03, 30.01], [3.33, 3.47, 28.89], [1.05, 1.19, 28.89], [2.21, 2.31, 27.85]], "largest_force_eV_per_A": 0.063}, "notes_on_the_results": {"warnings": ["Spin–orbit coupling may close or invert PbTe's gap, so its edges may be out by a few tenths of an eV.", "Alone, the slab of BP has states deep in its gap, as a face that isn't fully reconstructed does. Its bare levels, the dipole and the work may therefore be far from a real surface's, and so may the line-up where the crystals hardly bond.", "The joined cell has next to no gap in r²SCAN, so the offsets depend on how the states there are filled.", "The comparison with measurements had no search of the whole zone, and took every spin–orbit shift from r²SCAN, so it doesn't test how the edges of PbTe are found here."], "why_null": "Values of other_endings and work_of_separation_J_per_m2 that aren't known to be sound are left out."}, "run_times": ["structure search with the learned potential PET-MAD and D3 (54 atoms): 191 s on 16 vCPUs (AMD EPYC).", "r²SCAN+rVV10 potentials and edges of a bulk crystal in our DFT code, 2 runs (2 atoms): 6 to 8 s each on 16 vCPUs (Intel Xeon).", "HSE06 band edges of a bulk crystal in our DFT code, 2 runs (2 atoms): 7 s each on 16 vCPUs (AMD EPYC, Intel Xeon).", "r²SCAN+rVV10 relaxation of a slab in our DFT code, 6 runs (14 to 54 atoms): 24 to 387 s each on 16 vCPUs (AMD EPYC, Intel Xeon).", "r²SCAN+rVV10 single point of a slab in our DFT code, 5 runs (14 to 54 atoms): 9 to 77 s each on 16 vCPUs (AMD EPYC, Intel Xeon).", "HSE06 band edges of PbTe, at listed points and over the zone, in our DFT code (2 atoms): 8 s on 16 vCPUs (AMD EPYC).", "HSE06 band edges of PbTe over the zone, without and with spin–orbit coupling, each started from r²SCAN, in our DFT code (2 atoms): 23 s on 16 vCPUs (Intel Xeon).", "HSE06 band edges of BP, at listed points and over the zone, in our DFT code (2 atoms): 7 s on 16 vCPUs (AMD EPYC)."]}